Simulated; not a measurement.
{"material": "I4/mmm MoSi₂(001) on F-43m InP(110)", "family": "metals on semiconductors and insulators", "design": {"substrate": "InP", "film": "MoSi2", "fit": 1}, "method": "One abrupt interface between two stoichiometric slabs in vacuum, at 0 K, with the film strained to the substrate. Indices are on the axes of each space group's standard setting. Each crystal was relaxed beforehand in r²SCAN+rVV10 in VASP. The learned potential PET-MAD ranked its faces and endings, and with D3 chose the arrangement, and but for magnetic metals and some other magnets set the film's thinning and inner displacements and each slab's far face, which DFT holds as they are. r²SCAN+rVV10 in our DFT code (PAW, 480 eV, dipole correction) relaxed up to 6 Å on each side of the interface, and the same atoms of each slab alone, for up to three pairs of endings. The values are those of the pair with the highest work of separation less the cost of its two cuts, which is the potential's less what the bare slabs gain in DFT. Band edges are those of the unstrained bulk crystals in HSE06, plus any spin–orbit shift from r²SCAN in VASP, lined up by the atoms' potentials in each slab's middle, and followed to the interface along any field there.", "check_against_measurements": {"summary": "The barriers were compared with published measurements on 249 pairs, whatever face was measured and with a pair's two barriers related by its measured gap, and were 0.45 eV off for electrons and 0.53 for holes (root mean square), with the largest misses on wide gaps. Their differences between two substrates under one metal beat predicting none, though for electrons only narrowly without the gaps of over 5 eV, but those between two metals on one substrate didn't: they were 0.44 eV off against 0.38, though 70% of those measured at 0.2 eV or more had the right sign. The works were compared with those of 62 pairs, mostly from liquid drops on ceramics or glass and then raised by 28% (the median by which the solid metals' calculated surface energies exceed their liquids' measured surface tensions), and were 0.76 J/m² too high on average, most of all on nitrides, SiC and diamond, and their differences were worse than predicting none (1.04 against 0.54 J/m²). The dipole is unchecked. Where two metals' barriers were calculated to differ by 0.65 eV or more, the measured difference was typically a third of that, so a ranking of metals is the calculation's, and may not hold in real contacts. The 25 electron barriers that were calculated at 0.6 eV or less, with 1.5 eV or more for holes, were 0.5 eV too low on average. About a fifth of the library was added after this comparison: most of its magnets, ordered alloys and semimetals, every crystal of over 24 atoms, and those with Pr, Nd or a noble gas. Eleven electron barriers with those metals, seven of them Cr's, were then 0.77 eV off, or 0.43 without Cr on BN, which was 2.2 eV too low. Three more were stopped unfinished.", "properties": {"electron barrier": {"bar": "missed, with an error in a change of substrate of 0.63 eV, against a bar of 0.40 and 1.31 for predicting no change", "least_change_taken_as_resolved": "0.65 eV"}, "hole barrier": {"bar": "missed, with an error in a change of substrate of 0.80 eV, against a bar of 0.40 and 1.71 for predicting no change", "least_change_taken_as_resolved": "0.8 eV"}}, "failed": {"a barrier's change between two metals on one substrate": "an error of 0.44 eV, against a bar of 0.40 and 0.38 for predicting no change", "work of separation": "an error in a change of 1.04 J/m², against a bar of 0.45 and 0.54 for predicting no change"}}, "known_limit": "Against measurements of liquid metals on crystals with a gap, this method's works of separation did worse than predicting no change. They are those of ideal, clean faces, and can be many times the measured ones, above all on diamond, SiC and nitrides. Our DFT code often warns that a k-mesh, which is shifted off Γ, lacks the crystal's symmetry. For 107 bulk crystals with that warning, the HSE06 gaps were within 0.1 eV of VASP's. Its effect on the slabs is untested.", "warnings": ["Nothing tests how far the two crystals would react in time, or whether this interface could be grown. Other faces, endings or oxygen contents can give very different values."], "caution": "Some of these results are doubtful; see the notes after them.", "substrate": {"formula": "InP", "space_group": "F-43m", "lattice_lengths_A": [5.886, 5.886, 5.886], "face": "(110)", "cells_in_the_ending": 1, "outer_planes_before_relaxing": "InP, InP at 2.1 Å", "on_the_relaxed_bare_face": "each element's outermost atom lies at a depth of 0.0 Å for P and 0.7 Å for In", "hse06_gap_eV": 1.38, "r2scan_rvv10_gap_without_spin_orbit_coupling_eV": 1.06, "spin_orbit_coupling_included": true, "bare_ionisation_energy_eV": 5.61, "bare_electron_affinity_eV": 4.23}, "film": {"formula": "MoSi2", "space_group": "I4/mmm", "lattice_lengths_A": [3.198, 3.198, 7.817], "face": "(001)", "cells_in_the_ending": 1, "outer_planes_before_relaxing": "Si, Mo at 1.3 Å, Si at 2.6 Å", "on_the_relaxed_bare_face": "each element's outermost atom lies at a depth of 0.0 Å for Si and 1.2 Å for Mo", "note": "The lattice lengths are the unstrained crystal's, and the bare levels the strained film's.", "bare_work_function_eV": 4.61}, "fit": "12 cells of MoSi₂(001) on 5 of InP(110), with [1-30] along [1-11], in 122.5 Å² and 218 atoms; the film is strained by +2.9% and −3.0% in the plane and +0.5% along its normal", "values": {"electron_barrier_eV": 0.31, "hole_barrier_eV": 1.07, "work_of_separation_J_per_m2": 1.41, "shortest_distance_across_A": 2.27, "interface_dipole_eV": 0.07}, "standard_errors": {}, "definitions": {"electron_barrier_eV": "The substrate's conduction edge less the Fermi level.", "hole_barrier_eV": "The Fermi level less the substrate's valence edge.", "work_of_separation_J_per_m2": "The energy to part the interface into two relaxed slabs, with the film still strained.", "shortest_distance_across_A": "The shortest distance between an atom of the substrate and one of the film.", "interface_dipole_eV": "How far joining raises the film's levels against the substrate's, from where a common vacuum level puts them."}, "search": ["the learned potential PET-MAD, with D3's dispersion, relaxed 32 placings, and has a work of separation of 1.30 J/m² for this one", "InP ends, before relaxing and in one cell of its face, in InP, InP at 2.1 Å", "MoSi₂ ends, before relaxing and in one cell of its face, in Si, Mo at 1.3 Å, Si at 2.6 Å"], "other_endings": [], "bonding": "shortest distance across 2.27 Å (Si–P, the film's atom first); contacts within 1.17 times their covalent radii and 0.7 Å of both atoms' shortest: Si–P 4.9 per nm² at 2.27–2.31 Å, Si–In 5.7 per nm² at 2.55–2.89 Å, Mo–P 0.8 per nm² at 2.76 Å, Mo–In 0.8 per nm² at 3.15 Å", "structure": {"cell_A": [[-8.324, 5.886, 0.0], [-4.162, -11.772, 0.0], [0.0, 0.0, 48.0]], "symbols": "In P In P In P In P In P In P In P In P In P In P In P In P In P In P In P In P In P In P In P In P In P In P In P In P In P In P In P In P In P In P In P In P In P In P In P In P In P In P In P In P In P In P In P In P In P In P In P In P In P In P In P In P In P In P In P Si Mo Si Si Mo Si Si Mo Si Si Mo Si Si Mo Si Si Mo Si Si Mo Si Si Mo Si Si Mo Si Si Mo Si Si Mo Si Si Mo Si Si Mo Si Si Mo Si Si Mo Si Si Mo Si Si Mo Si Si Mo Si Si Mo Si Si Mo Si Si Mo Si Si Mo Si Si Mo Si Si Mo Si Si Mo Si Si Mo Si Si Mo Si Si Mo Si Si Mo Si Si Mo Si Si Mo Si Si Mo Si Si Mo Si Si Mo Si Si Mo Si Si Mo Si", "substrate_atoms": 110, "positions_from_the_learned_potential_A": [[-8.33, -6.3, 7.96], [-6.24, -1.65, 7.3], [-6.24, -2.96, 9.52], [-8.32, -4.42, 9.62], [-8.32, -5.91, 11.72], [-6.24, -1.5, 11.66], [-6.24, -2.94, 13.76], [-8.32, -4.41, 13.76], [-8.32, -5.89, 15.84], [-6.24, -1.47, 15.84], [-6.24, -2.94, 17.92], [-8.32, -4.41, 17.92], [-8.32, -5.89, 20.0], [-6.24, -1.47, 20.0], [-6.24, -2.94, 22.09], [-8.32, -4.41, 22.09], [-8.33, -5.91, 24.14], [-6.23, -1.5, 24.25], [-6.29, -2.87, 26.44], [-8.4, -4.33, 26.14], [-8.51, -5.89, 28.09], [-6.6, -2.79, 29.15], [-8.33, -0.42, 7.96], [-6.24, 4.23, 7.3], [-6.24, 2.93, 9.52], [-8.32, 1.47, 9.62], [-8.32, -0.02, 11.72], [-6.24, 4.38, 11.66], [-6.24, 2.94, 13.76], [-8.32, 1.47, 13.76], [-8.32, 0.0, 15.84], [-6.24, 4.41, 15.84], [-6.24, 2.94, 17.92], [-8.32, 1.47, 17.92], [-8.32, 0.0, 20.0], [-6.24, 4.41, 20.0], [-6.24, 2.94, 22.09], [-8.32, 1.47, 22.09], [-8.33, -0.06, 24.1], [-6.24, 4.36, 24.2], [-6.27, 2.71, 26.17], [-8.38, 1.32, 26.21], [-8.77, 0.11, 28.42], [-6.19, 4.07, 28.23], [-4.16, -6.3, 7.96], [-2.08, -1.65, 7.3], [-2.08, -2.96, 9.52], [-4.16, -4.42, 9.62], [-4.16, -5.91, 11.72], [-2.08, -1.5, 11.66], [-2.08, -2.94, 13.76], [-4.16, -4.41, 13.76], [-4.16, -5.89, 15.84], [-2.08, -1.47, 15.84], [-2.08, -2.94, 17.92], [-4.16, -4.41, 17.92], [-4.16, -5.89, 20.0], [-2.08, -1.47, 20.0], [-2.08, -2.94, 22.09], [-4.16, -4.41, 22.09], [-4.2, -5.78, 24.23], [-2.06, -1.49, 24.15], [-1.98, -2.92, 26.24], [-4.14, -4.24, 26.32], [-4.11, -5.62, 28.45], [-1.66, -1.42, 28.26], [-4.16, -0.42, 7.96], [-6.24, -7.54, 7.3], [-6.24, -8.84, 9.52], [-4.16, 1.47, 9.62], [-4.16, -0.02, 11.72], [-6.24, -7.39, 11.66], [-6.24, -8.83, 13.76], [-4.16, 1.47, 13.76], [-4.16, 0.0, 15.84], [-6.24, -7.36, 15.84], [-6.24, -8.83, 17.92], [-4.16, 1.47, 17.92], [-4.16, 0.0, 20.0], [-6.24, -7.36, 20.0], [-6.24, -8.83, 22.09], [-4.16, 1.47, 22.09], [-4.14, -0.04, 24.14], [-6.23, -7.33, 24.19], [-6.23, -8.78, 26.3], [-4.09, 1.42, 26.22], [-3.5, 0.38, 28.43], [-6.26, -7.0, 28.17], [-8.33, 5.47, 7.96], [-10.41, -1.65, 7.3], [-10.4, -2.96, 9.52], [-4.16, -10.31, 9.62], [-8.32, 5.87, 11.72], [-10.4, -1.5, 11.66], [-10.41, -2.94, 13.76], [-4.16, -10.3, 13.76], [0.0, 0.0, 15.84], [-10.41, -1.47, 15.84], [-10.41, -2.94, 17.92], [-4.16, -10.3, 17.92], [0.0, 0.0, 20.0], [-10.41, -1.47, 20.0], [-10.41, -2.94, 22.09], [-4.16, -10.3, 22.09], [-8.31, 5.84, 24.1], [-10.47, -1.4, 24.11], [-10.5, -2.92, 26.1], [-4.18, -10.29, 26.1], [-12.12, -5.84, 28.12], [-10.68, -1.59, 28.24], [-6.19, -6.73, 40.7], [-4.11, -5.75, 39.45], [-6.19, -6.73, 38.2], [-8.27, -7.71, 36.89], [-6.19, -6.73, 35.62], [-4.1, -5.76, 34.32], [-6.16, -6.75, 33.01], [-4.1, -5.78, 31.63], [-6.25, -6.95, 30.43], [-9.31, -5.75, 40.7], [-7.23, -4.77, 39.45], [-9.31, -5.75, 38.2], [-7.23, 5.04, 36.89], [-9.31, -5.75, 35.62], [-7.23, -4.78, 34.33], [-9.31, -5.77, 33.06], [-7.2, -4.8, 31.8], [-9.29, -5.73, 30.54], [-4.11, -10.66, 40.7], [-10.35, -3.79, 39.45], [-4.11, -10.66, 38.2], [-2.03, 0.13, 36.89], [-4.11, -10.66, 35.62], [-10.35, -3.79, 34.34], [-4.12, -10.67, 33.04], [-10.32, -3.81, 31.81], [-4.05, -10.62, 30.46], [-3.07, 2.1, 40.7], [-5.15, -8.69, 39.45], [-3.07, 2.1, 38.2], [-5.15, 1.12, 36.89], [-3.07, 2.1, 35.62], [-5.14, -8.7, 34.32], [-3.06, 2.09, 33.01], [-5.1, -8.72, 31.76], [-7.16, -9.61, 30.42], [-6.19, 3.08, 40.7], [-8.27, -7.71, 39.45], [-6.19, 3.08, 38.2], [-8.27, 2.1, 36.89], [-6.19, 3.08, 35.62], [-8.27, -7.72, 34.33], [-6.2, 3.08, 33.02], [-8.27, -7.72, 31.8], [-6.17, 3.21, 30.41], [-0.99, -1.83, 40.7], [-7.23, 5.04, 39.45], [-0.99, -1.83, 38.2], [-3.07, -2.81, 36.89], [-0.99, -1.83, 35.62], [-7.23, 5.04, 34.33], [-0.99, -1.82, 33.03], [-7.25, 5.05, 31.79], [-1.12, -1.88, 30.44], [-4.11, -0.85, 40.7], [-2.03, 0.13, 39.45], [-4.11, -0.85, 38.2], [-6.19, -1.83, 36.89], [-4.11, -0.85, 35.62], [-2.03, 0.13, 34.33], [-4.13, -0.82, 33.03], [-2.03, 0.13, 31.8], [-4.17, -0.9, 30.54], [-7.23, 0.13, 40.7], [-5.15, 1.12, 39.45], [-7.23, 0.13, 38.2], [-9.31, -0.85, 36.89], [-7.23, 0.14, 35.62], [-5.16, 1.13, 34.32], [-7.22, 0.15, 33.02], [-5.18, 1.15, 31.72], [-7.22, 0.16, 30.49], [-2.03, -4.77, 40.7], [-8.27, 2.1, 39.45], [-2.03, -4.77, 38.2], [-4.11, -5.75, 36.89], [-2.03, -4.77, 35.62], [-8.28, 2.1, 34.32], [-2.04, -4.77, 32.99], [-8.26, 2.14, 31.75], [-1.98, -4.65, 30.42], [-5.15, -3.79, 40.7], [-3.07, -2.81, 39.45], [-5.15, -3.79, 38.2], [-7.23, -4.77, 36.89], [-5.15, -3.79, 35.62], [-3.08, -2.81, 34.32], [-5.16, -3.82, 33.02], [-3.12, -2.81, 31.78], [-5.11, -3.8, 30.48], [-8.27, -2.81, 40.7], [-6.19, -1.83, 39.45], [-8.27, -2.81, 38.2], [-10.35, -3.79, 36.89], [-8.27, -2.81, 35.62], [-6.19, -1.82, 34.32], [-8.27, -2.82, 33.05], [-6.23, -1.84, 31.73], [-8.36, -2.84, 30.55], [-3.07, -7.71, 40.7], [-9.31, -0.85, 39.45], [-3.07, -7.71, 38.2], [-5.15, -8.69, 36.89], [-3.07, -7.71, 35.62], [-9.31, -0.84, 34.32], [-3.06, -7.71, 33.02], [-9.31, -0.84, 31.79], [-2.99, -7.82, 30.44]], "relaxed_positions_A": [[-8.33, -6.3, 7.96], [-6.24, -1.65, 7.3], [-6.24, -2.96, 9.52], [-8.32, -4.42, 9.62], [-8.32, -5.91, 11.72], [-6.24, -1.5, 11.66], [-6.24, -2.94, 13.76], [-8.32, -4.41, 13.76], [-8.32, -5.89, 15.84], [-6.24, -1.47, 15.84], [-6.24, -2.94, 17.92], [-8.32, -4.41, 17.92], [-8.32, -5.89, 20.0], [-6.24, -1.47, 20.0], [-6.24, -2.94, 22.09], [-8.32, -4.41, 22.09], [-8.34, -5.91, 24.15], [-6.25, -1.51, 24.24], [-6.3, -2.91, 26.42], [-8.41, -4.35, 26.16], [-8.57, -5.93, 28.1], [-6.53, -2.53, 29.14], [-8.33, -0.42, 7.96], [-6.24, 4.23, 7.3], [-6.24, 2.93, 9.52], [-8.32, 1.47, 9.62], [-8.32, -0.02, 11.72], [-6.24, 4.38, 11.66], [-6.24, 2.94, 13.76], [-8.32, 1.47, 13.76], [-8.32, 0.0, 15.84], [-6.24, 4.41, 15.84], [-6.24, 2.94, 17.92], [-8.32, 1.47, 17.92], [-8.32, 0.0, 20.0], [-6.24, 4.41, 20.0], [-6.24, 2.94, 22.09], [-8.32, 1.47, 22.09], [-8.34, -0.07, 24.1], [-6.25, 4.34, 24.22], [-6.29, 2.67, 26.18], [-8.4, 1.28, 26.22], [-8.85, 0.16, 28.47], [-6.24, 4.02, 28.27], [-4.16, -6.3, 7.96], [-2.08, -1.65, 7.3], [-2.08, -2.96, 9.52], [-4.16, -4.42, 9.62], [-4.16, -5.91, 11.72], [-2.08, -1.5, 11.66], [-2.08, -2.94, 13.76], [-4.16, -4.41, 13.76], [-4.16, -5.89, 15.84], [-2.08, -1.47, 15.84], [-2.08, -2.94, 17.92], [-4.16, -4.41, 17.92], [-4.16, -5.89, 20.0], [-2.08, -1.47, 20.0], [-2.08, -2.94, 22.09], [-4.16, -4.41, 22.09], [-4.21, -5.8, 24.23], [-2.06, -1.49, 24.15], [-1.98, -2.92, 26.24], [-4.14, -4.25, 26.3], [-4.14, -5.57, 28.47], [-1.66, -1.4, 28.26], [-4.16, -0.42, 7.96], [-6.24, -7.54, 7.3], [-6.24, -8.84, 9.52], [-4.16, 1.47, 9.62], [-4.16, -0.02, 11.72], [-6.24, -7.39, 11.66], [-6.24, -8.83, 13.76], [-4.16, 1.47, 13.76], [-4.16, 0.0, 15.84], [-6.24, -7.36, 15.84], [-6.24, -8.83, 17.92], [-4.16, 1.47, 17.92], [-4.16, 0.0, 20.0], [-6.24, -7.36, 20.0], [-6.24, -8.83, 22.09], [-4.16, 1.47, 22.09], [-4.14, -0.05, 24.13], [-6.24, -7.34, 24.19], [-6.24, -8.78, 26.31], [-4.1, 1.41, 26.2], [-3.54, 0.43, 28.46], [-6.28, -6.99, 28.17], [-8.33, 5.47, 7.96], [-10.41, -1.65, 7.3], [-10.4, -2.96, 9.52], [-4.16, -10.31, 9.62], [-8.32, 5.87, 11.72], [-10.4, -1.5, 11.66], [-10.41, -2.94, 13.76], [-4.16, -10.3, 13.76], [0.0, 0.0, 15.84], [-10.41, -1.47, 15.84], [-10.41, -2.94, 17.92], [-4.16, -10.3, 17.92], [0.0, 0.0, 20.0], [-10.41, -1.47, 20.0], [-10.41, -2.94, 22.09], [-4.16, -10.3, 22.09], [-8.31, 5.83, 24.1], [-10.47, -1.42, 24.12], [-10.5, -2.94, 26.13], [-4.19, -10.3, 26.1], [-12.13, -5.79, 28.17], [-10.75, -1.6, 28.26], [-6.17, -6.71, 40.78], [-4.09, -5.73, 39.53], [-6.17, -6.71, 38.28], [-8.25, -7.69, 36.97], [-6.17, -6.71, 35.7], [-4.08, -5.73, 34.38], [-6.12, -6.73, 33.07], [-4.09, -5.74, 31.61], [-6.22, -6.94, 30.44], [-9.29, -5.73, 40.78], [-7.21, -4.75, 39.53], [-9.29, -5.73, 38.28], [-7.21, 5.06, 36.97], [-9.29, -5.73, 35.7], [-7.21, -4.75, 34.4], [-9.3, -5.76, 33.09], [-7.18, -4.8, 31.87], [-9.27, -5.63, 30.54], [-4.08, -10.63, 40.78], [-10.33, -3.77, 39.53], [-4.09, -10.63, 38.28], [-2.01, 0.16, 36.97], [-4.09, -10.63, 35.7], [-10.33, -3.76, 34.4], [-4.09, -10.65, 33.07], [-10.3, -3.76, 31.86], [-4.0, -10.55, 30.48], [-3.04, 2.12, 40.78], [-5.13, -8.67, 39.53], [-3.05, 2.12, 38.28], [-5.13, 1.14, 36.97], [-3.05, 2.12, 35.7], [-5.12, -8.68, 34.39], [-3.04, 2.12, 33.05], [-5.08, -8.69, 31.82], [-7.12, -9.58, 30.44], [-6.17, 3.1, 40.78], [-8.25, -7.69, 39.53], [-6.17, 3.1, 38.28], [-8.25, 2.12, 36.97], [-6.17, 3.1, 35.7], [-8.24, -7.7, 34.39], [-6.17, 3.11, 33.08], [-8.25, -7.7, 31.82], [-6.14, 3.22, 30.44], [-0.96, -1.8, 40.78], [-7.21, 5.06, 39.53], [-0.97, -1.8, 38.28], [-3.05, -2.78, 36.97], [-0.97, -1.8, 35.7], [-7.21, 5.06, 34.39], [-0.99, -1.78, 33.08], [-7.2, 5.07, 31.81], [-1.21, -1.93, 30.43], [-4.08, -0.82, 40.78], [-2.01, 0.16, 39.53], [-4.09, -0.82, 38.28], [-6.17, -1.8, 36.97], [-4.09, -0.82, 35.7], [-2.01, 0.16, 34.38], [-4.1, -0.79, 33.08], [-2.0, 0.16, 31.83], [-4.15, -0.89, 30.59], [-7.21, 0.16, 40.78], [-5.13, 1.14, 39.53], [-7.21, 0.16, 38.28], [-9.29, -0.82, 36.97], [-7.21, 0.16, 35.7], [-5.14, 1.15, 34.38], [-7.2, 0.19, 33.06], [-5.16, 1.17, 31.78], [-7.22, 0.2, 30.53], [-2.0, -4.75, 40.78], [-8.25, 2.12, 39.53], [-2.01, -4.75, 38.28], [-4.09, -5.73, 36.97], [-2.01, -4.75, 35.7], [-8.26, 2.13, 34.38], [-2.0, -4.75, 33.02], [-8.25, 2.19, 31.82], [-1.94, -4.52, 30.43], [-5.12, -3.76, 40.78], [-3.05, -2.78, 39.53], [-5.13, -3.77, 38.28], [-7.21, -4.75, 36.97], [-5.13, -3.76, 35.7], [-3.05, -2.78, 34.39], [-5.14, -3.79, 33.07], [-3.11, -2.79, 31.85], [-5.18, -3.79, 30.49], [-8.25, -2.78, 40.78], [-6.17, -1.8, 39.53], [-8.25, -2.78, 38.28], [-10.33, -3.76, 36.97], [-8.25, -2.78, 35.7], [-6.17, -1.8, 34.39], [-8.24, -2.79, 33.1], [-6.21, -1.81, 31.79], [-8.24, -2.91, 30.59], [-3.04, -7.69, 40.78], [-9.29, -0.82, 39.53], [-3.05, -7.69, 38.28], [-5.13, -8.67, 36.97], [-3.05, -7.69, 35.7], [-9.28, -0.82, 34.37], [-3.04, -7.67, 33.06], [-9.29, -0.82, 31.78], [-3.03, -7.82, 30.45]], "largest_force_eV_per_A": 0.069}, "notes_on_the_results": {"warnings": ["The joined cell has rearranged, moving an atom of P in InP by 1.4 Å, and another search could end elsewhere.", "The crystals have begun to react or mix, and the values include that. These atoms have lost at least half of their shortest bonds to their own crystal, and are bonded to the other: 1 P of InP (from In to Si)."]}, "run_times": ["structure search with the learned potential PET-MAD and D3 (218 atoms): 587 s on 16 vCPUs (AMD EPYC).", "r²SCAN+rVV10 potentials and edges of a bulk crystal in our DFT code (2 atoms): 13 s on 16 vCPUs (Intel Xeon).", "HSE06 band edges of a bulk crystal in our DFT code (2 atoms): 19 s on 16 vCPUs (Intel Xeon).", "r²SCAN+rVV10 relaxation of a slab in our DFT code, 3 runs (108 to 218 atoms): 83 to 607 s each on 16 vCPUs (AMD EPYC).", "r²SCAN+rVV10 single point of a slab in our DFT code (218 atoms): 554 s on 60 vCPUs (Intel Xeon).", "r²SCAN+rVV10 single point of a slab in our DFT code, 2 runs (108 to 110 atoms): 168 to 214 s each on 16 vCPUs (AMD EPYC)."]}